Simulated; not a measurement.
{"series": "Diffusion of H along grain boundaries of Ag (fcc)", "what_changes": "the boundary", "about": "These values are gathered from the members' own records, and the series may have further members that aren't given here. A pair of members is compared in the methods that have both. The methods disagree on it if two put it in opposite orders, each by more than any stated margin, and it's otherwise too close to tell if one is within that margin. Signs are counted likewise. A percentage is null where the mean size is within the margin. Agreement between methods doesn't show that they're right.", "quantities": [{"quantity": "activation energy in the easiest direction, in eV", "methods_and_checks": ["r²SCAN forms and saddles in the DFT code, from a learned potential's search, with the other methods as single points on those structures, scaled to their own lattices. They're at 0 K, with one defect in a small periodic cell. Each activation energy counts from the lowest state in its own cell, so a boundary that binds the mover can have a higher one than the crystal and still carry more. H, B, C, N and O were made to travel only as interstitials. This sort missed its lab check, of activation energies in metals. Differences between guests in one metal were off by 0.41 eV, or 148% of their measured size. Differences between metals' self-diffusion were off by 0.50 eV, or 54% of their measured size. Most guests' measurements are of the triple product, which includes segregation, and were compared with the route's top over the guest in the perfect crystal. The median of three of our higher-energy boundaries stood for a polycrystal. Each was taken in its easiest direction, though a real polycrystal needs the harder ones too."], "members": [{"member": "Σ11 (113)[1-10] symmetric tilt boundary", "r²SCAN": 0.13, "PBEsol": 0.2, "RPBE": 0.09}, {"member": "Σ9 (221)[1-10] symmetric tilt boundary", "r²SCAN": 0.14, "PBEsol": 0.13, "RPBE": 0.14}, {"member": "Σ5 (310)[001] symmetric tilt boundary", "r²SCAN": 0.09, "PBEsol": 0.12, "RPBE": 0.09}, {"member": "Σ17 (410)[001] symmetric tilt boundary", "r²SCAN": 0.12, "PBEsol": 0.12, "RPBE": 0.12}, {"member": "Σ5 (210)[001] symmetric tilt boundary", "r²SCAN": 0.15, "PBEsol": 0.15, "RPBE": 0.15}], "agreement": {"margin": 0.05, "all methods": {"on_each_member's_sign": {"agree": 5, "disagree": 0}, "on_each_pair's_order": {"agree": 0, "disagree": 0, "too_close_to_tell": 10}}, "PBEsol against r²SCAN": {"on_each_member's_sign": {"agree": 5, "disagree": 0}, "on_each_pair's_order": {"agree": 0, "disagree": 0, "too_close_to_tell": 10}, "mean_difference": 0.018, "mean_absolute_difference_as_percent_of_the_mean_size": 17.5, "mean_absolute_difference_in_changes_between_members_as_percent_of_their_mean_size": null}, "RPBE against r²SCAN": {"on_each_member's_sign": {"agree": 5, "disagree": 0}, "on_each_pair's_order": {"agree": 1, "disagree": 0, "too_close_to_tell": 9}, "mean_difference": -0.008, "mean_absolute_difference_as_percent_of_the_mean_size": 6.3, "mean_absolute_difference_in_changes_between_members_as_percent_of_their_mean_size": null}}}, {"quantity": "segregation energy of the lowest state, in eV (negative where it's bound)", "methods_and_checks": ["r²SCAN forms and saddles in the DFT code, from a learned potential's search, with the other methods as single points on those structures, scaled to their own lattices. They're at 0 K, with one defect in a small periodic cell. Each activation energy counts from the lowest state in its own cell, so a boundary that binds the mover can have a higher one than the crystal and still carry more. H, B, C, N and O were made to travel only as interstitials. This sort missed its lab check, of activation energies in metals. Differences between guests in one metal were off by 0.41 eV, or 148% of their measured size. Differences between metals' self-diffusion were off by 0.50 eV, or 54% of their measured size. Most guests' measurements are of the triple product, which includes segregation, and were compared with the route's top over the guest in the perfect crystal. The median of three of our higher-energy boundaries stood for a polycrystal. Each was taken in its easiest direction, though a real polycrystal needs the harder ones too."], "members": [{"member": "Σ11 (113)[1-10] symmetric tilt boundary", "r²SCAN": -0.08, "PBEsol": -0.09, "RPBE": -0.06}, {"member": "Σ9 (221)[1-10] symmetric tilt boundary", "r²SCAN": -0.19, "PBEsol": -0.17, "RPBE": -0.15}, {"member": "Σ5 (310)[001] symmetric tilt boundary", "r²SCAN": -0.21, "PBEsol": -0.2, "RPBE": -0.19}, {"member": "Σ17 (410)[001] symmetric tilt boundary", "r²SCAN": -0.27, "PBEsol": -0.24, "RPBE": -0.23}, {"member": "Σ5 (210)[001] symmetric tilt boundary", "r²SCAN": -0.18, "PBEsol": -0.16, "RPBE": -0.16}], "agreement": {"margin": 0.05, "all methods": {"on_each_member's_sign": {"agree": 5, "disagree": 0}, "on_each_pair's_order": {"agree": 6, "disagree": 0, "too_close_to_tell": 4}}, "PBEsol against r²SCAN": {"on_each_member's_sign": {"agree": 5, "disagree": 0}, "on_each_pair's_order": {"agree": 6, "disagree": 0, "too_close_to_tell": 4}, "mean_difference": 0.014, "mean_absolute_difference_as_percent_of_the_mean_size": 9.7, "mean_absolute_difference_in_changes_between_members_as_percent_of_their_mean_size": 22.0}, "RPBE against r²SCAN": {"on_each_member's_sign": {"agree": 5, "disagree": 0}, "on_each_pair's_order": {"agree": 6, "disagree": 0, "too_close_to_tell": 4}, "mean_difference": 0.028, "mean_absolute_difference_as_percent_of_the_mean_size": 15.1, "mean_absolute_difference_in_changes_between_members_as_percent_of_their_mean_size": 14.6}}}, {"quantity": "activation energy in the easiest direction less the perfect crystal's, in eV", "methods_and_checks": ["r²SCAN forms and saddles in the DFT code, from a learned potential's search, with the other methods as single points on those structures, scaled to their own lattices. They're at 0 K, with one defect in a small periodic cell. Each activation energy counts from the lowest state in its own cell, so a boundary that binds the mover can have a higher one than the crystal and still carry more. H, B, C, N and O were made to travel only as interstitials. This sort missed its lab check, of activation energies in metals. Differences between guests in one metal were off by 0.41 eV, or 148% of their measured size. Differences between metals' self-diffusion were off by 0.50 eV, or 54% of their measured size. Most guests' measurements are of the triple product, which includes segregation, and were compared with the route's top over the guest in the perfect crystal. The median of three of our higher-energy boundaries stood for a polycrystal. Each was taken in its easiest direction, though a real polycrystal needs the harder ones too."], "members": [{"member": "Σ11 (113)[1-10] symmetric tilt boundary", "r²SCAN": -0.05, "PBEsol": -0.05, "RPBE": -0.05}, {"member": "Σ9 (221)[1-10] symmetric tilt boundary", "r²SCAN": -0.03, "PBEsol": -0.12, "RPBE": 0.0}, {"member": "Σ5 (310)[001] symmetric tilt boundary", "r²SCAN": -0.09, "PBEsol": -0.13, "RPBE": -0.05}, {"member": "Σ17 (410)[001] symmetric tilt boundary", "r²SCAN": -0.06, "PBEsol": -0.13, "RPBE": -0.02}, {"member": "Σ5 (210)[001] symmetric tilt boundary", "r²SCAN": -0.02, "PBEsol": -0.11, "RPBE": 0.02}], "agreement": {"margin": 0.05, "all methods": {"on_each_member's_sign": {"agree": 0, "disagree": 0, "too_close_to_tell": 5}, "on_each_pair's_order": {"agree": 0, "disagree": 1, "too_close_to_tell": 9}}, "PBEsol against r²SCAN": {"on_each_member's_sign": {"agree": 2, "disagree": 0, "too_close_to_tell": 3}, "on_each_pair's_order": {"agree": 0, "disagree": 0, "too_close_to_tell": 10}, "mean_difference": -0.058, "mean_absolute_difference_as_percent_of_the_mean_size": null, "mean_absolute_difference_in_changes_between_members_as_percent_of_their_mean_size": null}, "RPBE against r²SCAN": {"on_each_member's_sign": {"agree": 0, "disagree": 0, "too_close_to_tell": 5}, "on_each_pair's_order": {"agree": 1, "disagree": 0, "too_close_to_tell": 9}, "mean_difference": 0.03, "mean_absolute_difference_as_percent_of_the_mean_size": null, "mean_absolute_difference_in_changes_between_members_as_percent_of_their_mean_size": null}}}, {"quantity": "activation energy of that mover's dilute flux in the easiest direction less the perfect crystal's, in eV (with the segregation energy counted)", "methods_and_checks": ["r²SCAN forms and saddles in the DFT code, from a learned potential's search, with the other methods as single points on those structures, scaled to their own lattices. They're at 0 K, with one defect in a small periodic cell. Each activation energy counts from the lowest state in its own cell, so a boundary that binds the mover can have a higher one than the crystal and still carry more. H, B, C, N and O were made to travel only as interstitials. This sort missed its lab check, of activation energies in metals. Differences between guests in one metal were off by 0.41 eV, or 148% of their measured size. Differences between metals' self-diffusion were off by 0.50 eV, or 54% of their measured size. Most guests' measurements are of the triple product, which includes segregation, and were compared with the route's top over the guest in the perfect crystal. The median of three of our higher-energy boundaries stood for a polycrystal. Each was taken in its easiest direction, though a real polycrystal needs the harder ones too."], "members": [{"member": "Σ11 (113)[1-10] symmetric tilt boundary", "r²SCAN": -0.14, "PBEsol": -0.14, "RPBE": -0.12}, {"member": "Σ9 (221)[1-10] symmetric tilt boundary", "r²SCAN": -0.22, "PBEsol": -0.29, "RPBE": -0.15}, {"member": "Σ5 (310)[001] symmetric tilt boundary", "r²SCAN": -0.3, "PBEsol": -0.33, "RPBE": -0.24}, {"member": "Σ17 (410)[001] symmetric tilt boundary", "r²SCAN": -0.33, "PBEsol": -0.37, "RPBE": -0.25}, {"member": "Σ5 (210)[001] symmetric tilt boundary", "r²SCAN": -0.2, "PBEsol": -0.26, "RPBE": -0.14}], "agreement": {"margin": 0.05, "all methods": {"on_each_member's_sign": {"agree": 5, "disagree": 0}, "on_each_pair's_order": {"agree": 5, "disagree": 0, "too_close_to_tell": 5}}, "PBEsol against r²SCAN": {"on_each_member's_sign": {"agree": 5, "disagree": 0}, "on_each_pair's_order": {"agree": 7, "disagree": 0, "too_close_to_tell": 3}, "mean_difference": -0.04, "mean_absolute_difference_as_percent_of_the_mean_size": 16.8, "mean_absolute_difference_in_changes_between_members_as_percent_of_their_mean_size": 35.4}, "RPBE against r²SCAN": {"on_each_member's_sign": {"agree": 5, "disagree": 0}, "on_each_pair's_order": {"agree": 6, "disagree": 0, "too_close_to_tell": 4}, "mean_difference": 0.058, "mean_absolute_difference_as_percent_of_the_mean_size": 24.4, "mean_absolute_difference_in_changes_between_members_as_percent_of_their_mean_size": 27.1}}}]}